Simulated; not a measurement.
{"material": "I4₁/amd TaBO₄(110) on P2₁2₁2₁ BaSiO₃(001)", "family": "junctions of semiconductors and insulators", "design": {"substrate": "BaSiO3", "film": "TaBO4", "fit": 1}, "method": "One abrupt interface between two stoichiometric slabs in vacuum, at 0 K, with the film strained to the substrate. Indices are on the axes of each space group's standard setting. Each crystal was relaxed beforehand in r²SCAN+rVV10 in VASP. The learned potential PET-MAD ranked its faces and endings, and with D3 chose the arrangement, and but for magnetic metals and some other magnets set the film's thinning and inner displacements and each slab's far face, which DFT holds as they are. r²SCAN+rVV10 in our DFT code (PAW, 480 eV, dipole correction) relaxed up to 6 Å on each side of the interface, and the same atoms of each slab alone, for up to three pairs of endings. The values are those of the pair with the highest work of separation less the cost of its two cuts, which is the potential's less what the bare slabs gain in DFT. Band edges are those of the unstrained bulk crystals in HSE06, plus any spin–orbit shift from r²SCAN in VASP, lined up by the atoms' potentials in each slab's middle, and followed to the interface along any field there.", "check_against_measurements": {"summary": "The valence offsets were compared with published measurements on 103 pairs, whatever face was measured, and the conduction offsets on 40, many of them derived from measured gaps. They were 0.91 and 0.93 eV off (root mean square). Half of the valence offsets were within 0.38 eV, but 19 missed by over 1 eV, and the worst by 3.9 eV. Sorted afterwards, those with a face that is said to be made neutral by a partly filled plane, or with a warning of a field, did no better than predicting no change, and those with a gap of over 6 eV were about 1.2 eV off. The work and the dipole are unchecked. About a fifth of the library was added after this comparison: most of its magnets, ordered alloys and semimetals, every crystal of over 24 atoms, and those with Pr, Nd or a noble gas.", "properties": {"valence offset": {"bar": "missed, with a mean error in a change of 0.92 eV, against a bar of 0.35 and 1.76 for predicting no change", "least_change_taken_as_resolved": "0.95 eV"}, "conduction offset": {"bar": "missed, with a mean error in a change of 0.70 eV, against a bar of 0.35 and 1.42 for predicting no change", "least_change_taken_as_resolved": "0.95 eV"}}}, "warnings": ["Nothing tests how far the two crystals would react in time, or whether this interface could be grown. Other faces, endings or oxygen contents can give very different values."], "substrate": {"formula": "BaSiO3", "space_group": "P2_12_12_1", "lattice_lengths_A": [4.569, 5.577, 12.419], "face": "(001)", "cells_in_the_ending": 1, "outer_planes_before_relaxing": "O, Ba at 0.3 Å, SiO at 1.0 Å, O at 1.5 Å", "on_the_relaxed_bare_face": "each element's outermost atom lies at a depth of 0.0 Å for O, 0.3 Å for Ba and 1.1 Å for Si", "hse06_gap_eV": 6.46, "r2scan_rvv10_gap_without_spin_orbit_coupling_eV": 5.34, "spin_orbit_coupling_included": true, "bare_ionisation_energy_eV": 6.36, "bare_electron_affinity_eV": -0.1}, "film": {"formula": "TaBO4", "space_group": "I4_1/amd", "lattice_lengths_A": [6.203, 6.203, 5.486], "face": "(110)", "cells_in_the_ending": 1, "outer_planes_before_relaxing": "O₂, TaB at 0.8 Å, O₂ at 1.6 Å, O₂ at 2.2 Å", "on_the_relaxed_bare_face": "each element's outermost atom lies at a depth of 0.0 Å for O, 0.7 Å for B and 1.3 Å for Ta", "note": "The lattice lengths are the unstrained crystal's, and the bare levels the strained film's.", "hse06_gap_eV": 5.29, "r2scan_rvv10_gap_without_spin_orbit_coupling_eV": 4.11, "spin_orbit_coupling_included": true, "bare_ionisation_energy_eV": 9.28, "bare_electron_affinity_eV": 3.99}, "fit": "2 cells of TaBO₄(110) on 2 of BaSiO₃(001), with [001] along [010], in 51.0 Å² and 156 atoms; the film is strained by +4.2% and +1.6% in the plane and −2.9% along its normal", "values": {"valence_offset_eV": -0.7, "conduction_offset_eV": -1.86, "work_of_separation_J_per_m2": 0.61, "shortest_distance_across_A": 2.02, "interface_dipole_eV": 2.22, "alignment": "staggered (type II), with the lower conduction edge in TaBO₄ and the higher valence edge in BaSiO₃"}, "standard_errors": {}, "definitions": {"valence_offset_eV": "The film's valence edge less the substrate's.", "conduction_offset_eV": "The film's conduction edge less the substrate's.", "work_of_separation_J_per_m2": "The energy to part the interface into two relaxed slabs, with the film still strained.", "shortest_distance_across_A": "The shortest distance between an atom of the substrate and one of the film.", "interface_dipole_eV": "How far joining raises the film's levels against the substrate's, from where a common vacuum level puts them."}, "search": ["the learned potential PET-MAD, with D3's dispersion, relaxed 32 placings, and has a work of separation of 0.64 J/m² for this one", "BaSiO₃ ends, before relaxing and in one cell of its face, in O, Ba at 0.3 Å, SiO at 1.0 Å, O at 1.5 Å", "TaBO₄ ends, before relaxing and in one cell of its face, in O₂, TaB at 0.8 Å, O₂ at 1.6 Å, O₂ at 2.2 Å"], "other_endings": [], "bonding": "shortest distance across 2.02 Å (Ta–O, the film's atom first); contacts within 1.17 times their covalent radii and 0.7 Å of both atoms' shortest: Ta–O 2.0 per nm² at 2.02 Å, O–Ba 7.8 per nm² at 2.70–3.13 Å, B–Ba 2.0 per nm² at 3.22 Å", "structure": {"cell_A": [[0.0, 5.577, 0.0], [-9.139, 0.0, 0.0], [0.0, 0.0, 48.0]], "symbols": "O Ba O Si O O Si O Ba O O Ba O Si O O Si O Ba O O Ba O Si O O Si O Ba O O Ba O Si O O Si O Ba O O Ba O Si O O Si O Ba O O Ba O Si O O Si O Ba O O O Ta B O O O O Ta B O O O O Ta B O O O O Ta B O O O O Ta B O O O O Ta B O O O O Ta B O O O O Ta B O O O O Ta B O O O O Ta B O O O O Ta B O O O O Ta B O O O O Ta B O O O O Ta B O O O O Ta B O O O O Ta B O O", "substrate_atoms": 60, "positions_from_the_learned_potential_A": [[-1.1, 2.27, 6.55], [-3.31, 3.79, 6.85], [-1.1, 5.15, 7.34], [-0.8, 1.13, 7.61], [-3.73, 1.17, 7.99], [-1.44, 1.52, 9.12], [-3.07, 1.66, 9.44], [-3.36, 3.23, 9.63], [-1.02, 4.53, 10.3], [-3.41, 0.66, 10.64], [-1.16, 3.43, 12.68], [-3.52, 1.76, 13.0], [-1.17, 0.45, 13.59], [-1.47, 4.47, 13.85], [-3.09, 4.36, 14.22], [-0.81, 4.01, 15.31], [-3.76, 3.89, 15.68], [-3.46, 2.34, 15.94], [-1.23, 1.03, 16.53], [-3.44, 4.94, 16.85], [-0.37, 1.64, 18.97], [-3.54, 4.0, 19.33], [-1.28, 4.95, 20.09], [-0.7, 0.86, 20.32], [-3.92, 1.4, 20.07], [-1.66, 1.77, 21.29], [-3.27, 1.5, 21.63], [-3.72, 2.91, 22.23], [-1.37, 4.12, 22.69], [-3.48, 0.08, 22.25], [-5.67, 2.27, 6.55], [-7.88, 3.79, 6.85], [-5.67, 5.15, 7.34], [-5.37, 1.13, 7.61], [-8.3, 1.17, 7.99], [-6.01, 1.52, 9.12], [-7.64, 1.66, 9.44], [-7.93, 3.23, 9.63], [-5.59, 4.53, 10.3], [-7.98, 0.66, 10.64], [-5.73, 3.43, 12.68], [-8.08, 1.76, 13.0], [-5.74, 0.45, 13.59], [-6.04, 4.47, 13.85], [-7.66, 4.36, 14.22], [-5.38, 4.01, 15.31], [-8.33, 3.89, 15.68], [-8.03, 2.34, 15.94], [-5.8, 1.03, 16.53], [-8.01, 4.94, 16.85], [-6.04, 2.18, 18.84], [-8.03, 3.83, 19.23], [-5.8, 5.18, 19.7], [-5.57, 1.16, 19.96], [-8.55, 0.57, 21.36], [-6.13, 1.51, 21.48], [-7.63, 1.67, 22.18], [-8.12, 3.14, 21.94], [-5.74, 4.46, 22.71], [-7.34, 1.18, 23.73], [-6.37, 0.67, 41.44], [-0.73, 0.27, 41.45], [-5.84, 4.65, 40.46], [-1.27, 4.65, 40.73], [-4.9, 0.95, 39.84], [-2.2, 5.56, 39.84], [-4.37, 4.23, 39.19], [-2.73, 2.29, 39.19], [-3.55, 0.47, 38.44], [-3.55, 3.26, 38.41], [-2.76, 4.23, 37.65], [-4.34, 2.29, 37.65], [-2.06, 0.88, 37.08], [-5.04, 0.05, 37.08], [-1.27, 4.65, 36.3], [-5.84, 4.65, 36.3], [-0.49, 0.88, 35.52], [-6.62, 0.06, 35.52], [-4.33, 1.45, 34.95], [-2.77, 5.06, 34.96], [-3.55, 3.26, 34.18], [-3.55, 0.47, 34.18], [-2.75, 1.45, 33.4], [-4.34, 5.06, 33.39], [-6.63, 0.88, 32.82], [-0.47, 0.06, 32.82], [-5.83, 4.65, 32.04], [-1.27, 4.65, 32.04], [-5.06, 0.88, 31.26], [-2.05, 0.06, 31.26], [-4.33, 4.24, 30.69], [-2.77, 2.27, 30.7], [-3.55, 0.47, 29.92], [-3.55, 3.26, 29.92], [-2.76, 4.25, 29.13], [-4.34, 2.26, 29.14], [-2.04, 0.92, 28.56], [-5.09, 5.57, 28.57], [-1.24, 4.74, 27.81], [-5.89, 4.6, 27.76], [-0.41, 0.99, 27.03], [-6.64, 5.54, 26.92], [-4.39, 1.32, 26.43], [-2.57, 5.13, 26.34], [-3.53, 3.19, 25.85], [-3.52, 0.44, 25.56], [-2.97, 1.63, 24.81], [-4.11, 4.8, 24.83], [-1.8, 3.46, 41.44], [-5.3, 3.05, 41.45], [-1.27, 1.86, 40.46], [-5.84, 1.86, 40.73], [-0.34, 3.74, 39.84], [-6.77, 2.78, 39.84], [-8.94, 1.44, 39.19], [-7.3, 5.08, 39.19], [-8.12, 3.26, 38.44], [-8.12, 0.47, 38.41], [-7.33, 1.44, 37.65], [-8.91, 5.07, 37.65], [-6.63, 3.67, 37.08], [-0.47, 2.84, 37.08], [-5.83, 1.86, 36.3], [-1.27, 1.86, 36.3], [-5.06, 3.67, 35.52], [-2.05, 2.85, 35.52], [-8.9, 4.24, 34.95], [-7.34, 2.27, 34.96], [-8.12, 0.47, 34.18], [-8.12, 3.26, 34.18], [-7.32, 4.24, 33.4], [-8.91, 2.27, 33.39], [-2.06, 3.67, 32.82], [-5.04, 2.85, 32.82], [-1.27, 1.86, 32.04], [-5.84, 1.86, 32.04], [-0.49, 3.67, 31.26], [-6.62, 2.85, 31.26], [-8.9, 1.45, 30.69], [-7.34, 5.06, 30.7], [-8.12, 3.26, 29.92], [-8.12, 0.47, 29.92], [-7.34, 1.42, 29.12], [-8.92, 5.09, 29.15], [-6.68, 3.63, 28.52], [-0.46, 2.89, 28.58], [-5.86, 1.76, 27.77], [-1.21, 1.91, 27.81], [-5.0, 3.61, 27.05], [-2.05, 2.88, 27.05], [-9.03, 4.4, 26.41], [-7.02, 2.19, 26.27], [-8.09, 0.8, 25.56], [-8.64, 3.66, 25.29], [-7.95, 4.55, 24.5], [-0.01, 2.44, 24.95]], "relaxed_positions_A": [[-1.1, 2.27, 6.55], [-3.31, 3.79, 6.85], [-1.1, 5.15, 7.34], [-0.8, 1.13, 7.61], [-3.73, 1.17, 7.99], [-1.44, 1.52, 9.12], [-3.07, 1.66, 9.44], [-3.36, 3.23, 9.63], [-1.02, 4.53, 10.3], [-3.41, 0.66, 10.64], [-1.16, 3.43, 12.68], [-3.52, 1.76, 13.0], [-1.17, 0.45, 13.59], [-1.47, 4.47, 13.85], [-3.09, 4.36, 14.22], [-0.81, 4.01, 15.31], [-3.76, 3.89, 15.68], [-3.46, 2.34, 15.94], [-1.23, 1.03, 16.53], [-3.44, 4.94, 16.85], [-0.36, 1.67, 19.0], [-3.54, 4.01, 19.31], [-1.27, 4.96, 20.08], [-0.69, 0.87, 20.33], [-3.9, 1.43, 20.09], [-1.65, 1.76, 21.34], [-3.26, 1.5, 21.66], [-3.71, 2.88, 22.32], [-1.36, 4.12, 22.66], [-3.48, 0.05, 22.25], [-5.67, 2.27, 6.55], [-7.88, 3.79, 6.85], [-5.67, 5.15, 7.34], [-5.37, 1.13, 7.61], [-8.3, 1.17, 7.99], [-6.01, 1.52, 9.12], [-7.64, 1.66, 9.44], [-7.93, 3.23, 9.63], [-5.59, 4.53, 10.3], [-7.98, 0.66, 10.64], [-5.73, 3.43, 12.68], [-8.08, 1.76, 13.0], [-5.74, 0.45, 13.59], [-6.04, 4.47, 13.85], [-7.66, 4.36, 14.22], [-5.38, 4.01, 15.31], [-8.33, 3.89, 15.68], [-8.03, 2.34, 15.94], [-5.8, 1.03, 16.53], [-8.01, 4.94, 16.85], [-6.0, 2.23, 18.85], [-8.01, 3.85, 19.21], [-5.78, 5.21, 19.67], [-5.54, 1.18, 19.96], [-8.53, 0.56, 21.37], [-6.11, 1.5, 21.48], [-7.61, 1.66, 22.17], [-8.11, 3.14, 21.93], [-5.75, 4.45, 22.71], [-7.31, 1.19, 23.72], [-6.36, 0.64, 41.43], [-0.73, 0.24, 41.43], [-5.83, 4.62, 40.44], [-1.26, 4.62, 40.71], [-4.9, 0.92, 39.82], [-2.19, 5.54, 39.82], [-4.37, 4.2, 39.17], [-2.72, 2.26, 39.17], [-3.55, 0.44, 38.42], [-3.54, 3.23, 38.39], [-2.75, 4.2, 37.63], [-4.34, 2.26, 37.63], [-2.05, 0.86, 37.06], [-5.03, 0.02, 37.06], [-1.26, 4.62, 36.29], [-5.83, 4.62, 36.29], [-0.48, 0.85, 35.5], [-6.61, 0.03, 35.51], [-4.33, 1.42, 34.94], [-2.76, 5.03, 34.94], [-3.54, 3.23, 34.16], [-3.54, 0.44, 34.16], [-2.75, 1.42, 33.38], [-4.34, 5.03, 33.38], [-6.62, 0.85, 32.81], [-0.46, 0.03, 32.8], [-5.83, 4.62, 32.03], [-1.26, 4.62, 32.03], [-5.05, 0.85, 31.24], [-2.04, 0.03, 31.25], [-4.33, 4.21, 30.68], [-2.76, 2.24, 30.68], [-3.54, 0.44, 29.9], [-3.54, 3.23, 29.9], [-2.75, 4.22, 29.12], [-4.34, 2.23, 29.12], [-2.05, 0.89, 28.54], [-5.07, 5.55, 28.54], [-1.24, 4.7, 27.8], [-5.88, 4.58, 27.73], [-0.41, 0.97, 27.01], [-6.63, 5.52, 26.89], [-4.39, 1.31, 26.4], [-2.56, 5.08, 26.32], [-3.52, 3.16, 25.81], [-3.5, 0.41, 25.54], [-2.93, 1.58, 24.81], [-4.12, 4.78, 24.83], [-1.79, 3.43, 41.43], [-5.3, 3.02, 41.43], [-1.26, 1.83, 40.44], [-5.83, 1.83, 40.71], [-0.33, 3.71, 39.82], [-6.76, 2.75, 39.82], [-8.94, 1.41, 39.17], [-7.29, 5.05, 39.17], [-8.11, 3.23, 38.42], [-8.11, 0.44, 38.39], [-7.32, 1.41, 37.63], [-8.91, 5.04, 37.63], [-6.62, 3.64, 37.06], [-0.46, 2.81, 37.06], [-5.83, 1.83, 36.29], [-1.26, 1.83, 36.29], [-5.05, 3.64, 35.5], [-2.04, 2.82, 35.51], [-8.9, 4.21, 34.94], [-7.33, 2.24, 34.94], [-8.11, 0.44, 34.16], [-8.11, 3.23, 34.16], [-7.32, 4.21, 33.38], [-8.91, 2.24, 33.38], [-2.05, 3.64, 32.81], [-5.03, 2.82, 32.8], [-1.26, 1.83, 32.03], [-5.83, 1.83, 32.03], [-0.48, 3.64, 31.24], [-6.61, 2.82, 31.25], [-8.9, 1.42, 30.68], [-7.33, 5.03, 30.68], [-8.11, 3.23, 29.9], [-8.11, 0.44, 29.9], [-7.33, 1.4, 29.11], [-8.92, 5.06, 29.14], [-6.68, 3.61, 28.5], [-0.46, 2.85, 28.58], [-5.84, 1.74, 27.76], [-1.22, 1.88, 27.8], [-4.99, 3.58, 27.03], [-2.05, 2.86, 27.04], [-9.01, 4.32, 26.45], [-7.01, 2.19, 26.25], [-8.09, 0.82, 25.55], [-8.69, 3.66, 25.28], [-8.08, 4.59, 24.46], [-0.02, 2.43, 24.93]], "largest_force_eV_per_A": 0.038}, "run_times": ["structure search with the learned potential PET-MAD and D3 (156 atoms): 724 s on 16 vCPUs (AMD EPYC).", "r²SCAN+rVV10 potentials and edges of a bulk crystal in our DFT code, 2 runs (12 to 20 atoms): 7 to 14 s each on 16 vCPUs (AMD EPYC).", "HSE06 band edges of a bulk crystal in our DFT code, 2 runs (12 to 20 atoms): 8 to 12 s each on 16 vCPUs (AMD EPYC).", "r²SCAN+rVV10 relaxation of a slab in our DFT code, 3 runs (60 to 156 atoms): 91 to 1,081 s each on 16 vCPUs (Intel Xeon).", "r²SCAN+rVV10 single point of a slab in our DFT code, 3 runs (60 to 156 atoms): 17 to 148 s each on 16 vCPUs (AMD EPYC, Intel Xeon)."]}